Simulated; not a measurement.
{"material": "P4/mmm NbRu(110) on I4₁/a SrAu₂O₄(112)", "family": "metals on semiconductors and insulators", "design": {"substrate": "SrAu2O4", "film": "NbRu", "fit": 1}, "method": "One abrupt interface between two stoichiometric slabs in vacuum, at 0 K, with the film strained to the substrate. Indices are on the axes of each space group's standard setting. Each crystal was relaxed beforehand in r²SCAN+rVV10 in VASP. The learned potential PET-MAD ranked its faces and endings, and with D3 chose the arrangement, and but for magnetic metals and some other magnets set the film's thinning and inner displacements and each slab's far face, which DFT holds as they are. r²SCAN+rVV10 in our DFT code (PAW, 480 eV, dipole correction) relaxed up to 6 Å on each side of the interface, and the same atoms of each slab alone, for up to three pairs of endings. The values are those of the pair with the highest work of separation less the cost of its two cuts, which is the potential's less what the bare slabs gain in DFT. Band edges are those of the unstrained bulk crystals in HSE06, plus any spin–orbit shift from r²SCAN in VASP, lined up by the atoms' potentials in each slab's middle, and followed to the interface along any field there.", "check_against_measurements": {"summary": "The barriers were compared with published measurements on 249 pairs, whatever face was measured and with a pair's two barriers related by its measured gap, and were 0.45 eV off for electrons and 0.53 for holes (root mean square), with the largest misses on wide gaps. Their differences between two substrates under one metal beat predicting none, though for electrons only narrowly without the gaps of over 5 eV, but those between two metals on one substrate didn't: they were 0.44 eV off against 0.38, though 70% of those measured at 0.2 eV or more had the right sign. The works were compared with those of 62 pairs, mostly from liquid drops on ceramics or glass and then raised by 28% (the median by which the solid metals' calculated surface energies exceed their liquids' measured surface tensions), and were 0.76 J/m² too high on average, most of all on nitrides, SiC and diamond, and their differences were worse than predicting none (1.04 against 0.54 J/m²). The dipole is unchecked. Where two metals' barriers were calculated to differ by 0.65 eV or more, the measured difference was typically a third of that, so a ranking of metals is the calculation's, and may not hold in real contacts. The 25 electron barriers that were calculated at 0.6 eV or less, with 1.5 eV or more for holes, were 0.5 eV too low on average. About a fifth of the library was added after this comparison: most of its magnets, ordered alloys and semimetals, every crystal of over 24 atoms, and those with Pr, Nd or a noble gas. Eleven electron barriers with those metals, seven of them Cr's, were then 0.77 eV off, or 0.43 without Cr on BN, which was 2.2 eV too low. Three more were stopped unfinished.", "properties": {"electron barrier": {"bar": "missed, with an error in a change of substrate of 0.63 eV, against a bar of 0.40 and 1.31 for predicting no change", "least_change_taken_as_resolved": "0.65 eV"}, "hole barrier": {"bar": "missed, with an error in a change of substrate of 0.80 eV, against a bar of 0.40 and 1.71 for predicting no change", "least_change_taken_as_resolved": "0.8 eV"}}, "failed": {"a barrier's change between two metals on one substrate": "an error of 0.44 eV, against a bar of 0.40 and 0.38 for predicting no change", "work of separation": "an error in a change of 1.04 J/m², against a bar of 0.45 and 0.54 for predicting no change"}}, "known_limit": "Against measurements of liquid metals on crystals with a gap, this method's works of separation did worse than predicting no change. They are those of ideal, clean faces, and can be many times the measured ones, above all on diamond, SiC and nitrides. Our DFT code often warns that a k-mesh, which is shifted off Γ, lacks the crystal's symmetry. For 107 bulk crystals with that warning, the HSE06 gaps were within 0.1 eV of VASP's. Its effect on the slabs is untested.", "warnings": ["Nothing tests how far the two crystals would react in time, or whether this interface could be grown. Other faces, endings or oxygen contents can give very different values."], "caution": "Some of these results are doubtful; see the notes after them.", "substrate": {"formula": "SrAu2O4", "space_group": "I4_1/a", "lattice_lengths_A": [6.176, 6.176, 10.201], "face": "(112)", "cells_in_the_ending": 1, "outer_planes_before_relaxing": "AuO, O at 0.5 Å, O at 0.9 Å, Sr₂Au₂O₂ at 1.7 Å (the cut goes through a plane of Au₂O₂, and leaves it partly filled, with AuO)", "on_the_relaxed_bare_face": "each element's outermost atom lies at a depth of 0.0 Å for O, 0.5 Å for Au and 1.6 Å for Sr", "hse06_gap_eV": 3.13, "r2scan_rvv10_gap_without_spin_orbit_coupling_eV": 1.93, "spin_orbit_coupling_included": true, "bare_ionisation_energy_eV": 7.63, "bare_electron_affinity_eV": 4.5}, "film": {"formula": "NbRu", "space_group": "P4/mmm", "lattice_lengths_A": [3.039, 3.039, 3.399], "face": "(110)", "cells_in_the_ending": 1, "outer_planes_before_relaxing": "NbRu, NbRu at 2.1 Å", "on_the_relaxed_bare_face": "each element's outermost atom lies at a depth of 0.0 Å for Nb and 0.2 Å for Ru", "note": "The lattice lengths are the unstrained crystal's, and the bare levels the strained film's.", "bare_work_function_eV": 4.55}, "fit": "4 cells of NbRu(110) on 1 of SrAu₂O₄(112), with [001] along [11-1], in 58.6 Å² and 132 atoms; the film is strained by +1.6% and −1.2% in the plane and −0.1% along its normal", "values": {"electron_barrier_eV": 1.4, "hole_barrier_eV": 1.73, "work_of_separation_J_per_m2": 5.67, "shortest_distance_across_A": 1.87, "interface_dipole_eV": -1.35}, "standard_errors": {"electron_barrier_eV": 0.08, "hole_barrier_eV": 0.08, "interface_dipole_eV": 0.08}, "definitions": {"electron_barrier_eV": "The substrate's conduction edge less the Fermi level.", "hole_barrier_eV": "The Fermi level less the substrate's valence edge.", "work_of_separation_J_per_m2": "The energy to part the interface into two relaxed slabs, with the film still strained.", "shortest_distance_across_A": "The shortest distance between an atom of the substrate and one of the film.", "interface_dipole_eV": "How far joining raises the film's levels against the substrate's, from where a common vacuum level puts them.", "standard_errors": "Rough allowances for tied endings, a field in a slab, charge in r²SCAN's bands or a semimetal's gap on the k-mesh. They aren't statistical, and leave out the method's own error."}, "search": ["the learned potential PET-MAD, with D3's dispersion, relaxed 32 placings, and has a work of separation of 5.64 J/m² for this one", "SrAu₂O₄ ends, before relaxing and in one cell of its face, in AuO, O at 0.5 Å, O at 0.9 Å, Sr₂Au₂O₂ at 1.7 Å (the cut goes through a plane of Au₂O₂, and leaves it partly filled, with AuO)", "NbRu ends, before relaxing and in one cell of its face, in NbRu, NbRu at 2.1 Å"], "other_endings": [], "bonding": "shortest distance across 1.87 Å (Nb–O, the film's atom first); contacts within 1.17 times their covalent radii and 0.7 Å of both atoms' shortest: Nb–O 11.9 per nm² at 1.87–2.09 Å, Ru–O 5.1 per nm² at 2.03–2.06 Å, Nb–Au 3.4 per nm² at 2.64–2.67 Å, Ru–Au 8.5 per nm² at 2.80–2.92 Å", "structure": {"cell_A": [[6.714, 0.0, 0.0], [0.0, 8.734, 0.0], [0.0, 0.0, 46.08]], "symbols": "Au O O O O Sr Sr Au Au O O O O Au Au O O O O Sr Sr Au Au O O O O Au Au O O O O Sr Sr Au Au O O O O Au Au O O O O Sr Sr Au Au O O O O Au Au O O O O Sr Sr Au Au O O O O Au Au O O O O Sr Sr Au Au O O O O Au Nb Ru Nb Ru Nb Ru Nb Ru Nb Ru Nb Ru Nb Ru Nb Ru Nb Ru Nb Ru Nb Ru Nb Ru Nb Ru Nb Ru Nb Ru Nb Ru Nb Ru Nb Ru Nb Ru Nb Ru Nb Ru Nb Ru Nb Ru Nb Ru", "substrate_atoms": 84, "positions_from_the_learned_potential_A": [[2.61, 5.67, 7.31], [3.78, 4.12, 7.0], [4.52, 0.53, 7.62], [6.04, 6.73, 7.85], [1.69, 4.52, 8.63], [2.65, 2.08, 8.42], [5.8, 4.29, 8.49], [1.0, 7.52, 8.54], [4.37, 7.58, 8.54], [0.13, 1.97, 8.79], [2.68, 8.35, 9.29], [4.19, 5.89, 9.73], [4.53, 2.78, 10.11], [5.75, 1.17, 10.21], [2.31, 5.42, 10.32], [0.12, 8.26, 10.33], [0.45, 4.97, 10.86], [2.07, 2.49, 11.14], [4.68, 0.35, 11.75], [5.44, 6.61, 11.83], [2.1, 0.03, 11.82], [3.75, 3.28, 11.88], [0.39, 3.28, 11.9], [2.84, 6.27, 12.04], [5.43, 4.07, 12.66], [0.32, 1.6, 13.0], [0.7, 7.13, 13.45], [1.81, 5.46, 13.55], [5.17, 1.09, 13.55], [2.92, 3.78, 13.65], [3.3, 0.58, 14.1], [4.91, 6.85, 14.44], [0.79, 4.66, 15.09], [1.55, 2.18, 15.21], [4.91, 4.37, 15.21], [6.59, 7.64, 15.21], [3.23, 7.64, 15.21], [5.67, 1.89, 15.32], [1.55, 8.44, 15.97], [3.16, 5.97, 16.32], [3.54, 2.77, 16.76], [4.65, 1.09, 16.86], [1.29, 5.46, 16.86], [5.76, 8.15, 16.96], [6.14, 4.95, 17.41], [1.03, 2.48, 17.75], [3.63, 0.3, 18.4], [4.39, 6.55, 18.52], [1.03, -0.0, 18.52], [2.71, 3.28, 18.52], [6.07, 3.28, 18.52], [1.79, 6.25, 18.64], [4.39, 4.07, 19.29], [6.0, 1.6, 19.63], [6.38, 7.13, 20.08], [0.78, 5.46, 20.18], [4.13, 1.09, 20.18], [1.88, 3.78, 20.28], [2.27, 0.58, 20.73], [3.87, 6.85, 21.07], [6.44, 4.71, 21.78], [0.54, 2.26, 21.92], [3.85, 4.32, 21.93], [5.54, 7.67, 21.79], [2.18, 7.63, 21.79], [4.65, 1.96, 21.93], [0.51, 8.47, 22.5], [2.07, 5.92, 22.86], [2.43, 2.81, 23.43], [3.56, 1.19, 23.4], [0.25, 5.42, 23.56], [4.74, 8.26, 23.52], [5.11, 5.02, 24.22], [6.36, 2.47, 24.75], [2.44, 0.22, 24.75], [3.44, 6.64, 24.76], [6.71, 0.08, 24.88], [1.13, 3.37, 25.95], [4.97, 3.67, 26.08], [0.97, 6.17, 25.33], [2.92, 6.54, 27.19], [6.37, 0.85, 27.18], [5.84, 6.81, 26.93], [3.08, 1.48, 26.25], [4.72, 3.73, 39.08], [6.41, 1.54, 38.91], [4.72, 5.91, 36.92], [6.39, 3.73, 36.88], [4.71, 3.73, 34.71], [6.39, 5.91, 34.72], [4.72, 6.0, 32.56], [6.25, 3.71, 32.56], [4.75, 3.63, 30.31], [6.23, 5.92, 30.45], [4.6, 5.72, 28.07], [6.65, 3.87, 28.44], [4.72, 8.1, 39.08], [6.41, 5.91, 38.91], [4.72, 1.55, 36.92], [6.39, 8.09, 36.88], [4.71, 8.1, 34.71], [6.39, 1.55, 34.72], [4.72, 1.44, 32.51], [6.55, 8.11, 32.58], [4.64, 8.19, 30.39], [6.6, 1.52, 30.45], [4.82, 1.69, 28.2], [6.29, 8.04, 28.54], [1.36, 3.73, 39.08], [3.06, 1.54, 38.91], [1.36, 5.91, 36.92], [3.03, 3.73, 36.88], [1.36, 3.73, 34.71], [3.04, 5.91, 34.72], [1.33, 5.79, 32.57], [3.2, 3.73, 32.57], [1.42, 3.9, 30.38], [3.21, 5.86, 30.4], [0.97, 5.97, 27.21], [2.99, 3.55, 28.18], [1.36, 8.1, 39.08], [3.06, 5.91, 38.91], [1.36, 1.55, 36.92], [3.03, 8.09, 36.88], [1.36, 8.1, 34.71], [3.04, 1.55, 34.72], [1.37, 1.66, 32.59], [2.87, 8.09, 32.56], [1.36, 7.91, 30.3], [2.87, 1.6, 30.42], [1.24, 1.55, 28.18], [3.0, 8.17, 28.45]], "relaxed_positions_A": [[2.61, 5.67, 7.31], [3.78, 4.12, 7.0], [4.52, 0.53, 7.62], [6.04, 6.73, 7.85], [1.69, 4.52, 8.63], [2.65, 2.08, 8.42], [5.8, 4.29, 8.49], [1.0, 7.52, 8.54], [4.37, 7.58, 8.54], [0.13, 1.97, 8.79], [2.68, 8.35, 9.29], [4.19, 5.89, 9.73], [4.53, 2.78, 10.11], [5.75, 1.17, 10.21], [2.31, 5.42, 10.32], [0.12, 8.26, 10.33], [0.45, 4.97, 10.86], [2.07, 2.49, 11.14], [4.68, 0.35, 11.75], [5.44, 6.61, 11.83], [2.1, 0.03, 11.82], [3.75, 3.28, 11.88], [0.39, 3.28, 11.9], [2.84, 6.27, 12.04], [5.43, 4.07, 12.66], [0.32, 1.6, 13.0], [0.7, 7.13, 13.45], [1.81, 5.46, 13.55], [5.17, 1.09, 13.55], [2.92, 3.78, 13.65], [3.3, 0.58, 14.1], [4.91, 6.85, 14.44], [0.79, 4.66, 15.09], [1.55, 2.18, 15.21], [4.91, 4.37, 15.21], [6.59, 7.64, 15.21], [3.23, 7.64, 15.21], [5.67, 1.89, 15.32], [1.55, 8.44, 15.97], [3.16, 5.97, 16.32], [3.54, 2.77, 16.76], [4.65, 1.09, 16.86], [1.29, 5.46, 16.86], [5.76, 8.15, 16.96], [6.14, 4.95, 17.41], [1.03, 2.48, 17.75], [3.63, 0.3, 18.4], [4.39, 6.55, 18.52], [1.03, 0.0, 18.52], [2.71, 3.28, 18.52], [6.07, 3.28, 18.52], [1.79, 6.25, 18.64], [4.39, 4.07, 19.29], [6.0, 1.6, 19.63], [6.38, 7.13, 20.08], [0.78, 5.46, 20.18], [4.13, 1.09, 20.18], [1.88, 3.78, 20.28], [2.27, 0.58, 20.73], [3.87, 6.85, 21.07], [6.44, 4.7, 21.77], [0.54, 2.26, 21.86], [3.86, 4.31, 21.9], [5.55, 7.66, 21.8], [2.18, 7.63, 21.79], [4.67, 1.94, 21.93], [0.51, 8.46, 22.51], [2.07, 5.92, 22.86], [2.44, 2.79, 23.39], [3.57, 1.18, 23.4], [0.25, 5.43, 23.54], [4.76, 8.25, 23.53], [5.11, 5.03, 24.19], [6.33, 2.51, 24.79], [2.47, 0.22, 24.77], [3.44, 6.62, 24.74], [6.72, 0.13, 24.87], [1.06, 3.42, 25.98], [4.88, 3.7, 26.07], [0.93, 6.23, 25.33], [2.91, 6.6, 27.17], [6.21, 0.95, 27.2], [5.78, 6.86, 26.96], [3.02, 1.46, 26.31], [4.66, 3.76, 39.07], [6.35, 1.57, 38.9], [4.65, 5.94, 36.91], [6.33, 3.76, 36.87], [4.65, 3.76, 34.7], [6.33, 5.94, 34.71], [4.67, 5.81, 32.5], [6.53, 3.76, 32.56], [4.69, 3.71, 30.44], [6.27, 5.99, 30.44], [4.57, 5.74, 28.11], [6.49, 4.0, 28.42], [4.66, 8.13, 39.07], [6.35, 5.94, 38.9], [4.65, 1.58, 36.91], [6.33, 8.12, 36.87], [4.65, 8.13, 34.7], [6.33, 1.58, 34.71], [4.65, 1.72, 32.45], [6.23, 8.14, 32.58], [4.59, 8.22, 30.38], [6.6, 1.6, 30.47], [4.7, 1.84, 28.34], [6.2, 8.14, 28.52], [1.3, 3.76, 39.07], [2.99, 1.57, 38.9], [1.3, 5.94, 36.91], [2.97, 3.76, 36.87], [1.29, 3.76, 34.7], [2.97, 5.94, 34.71], [1.29, 6.03, 32.55], [2.8, 3.76, 32.59], [1.37, 3.92, 30.3], [3.07, 5.95, 30.41], [0.94, 6.03, 27.19], [2.83, 3.58, 28.14], [1.3, 8.13, 39.07], [2.99, 5.94, 38.9], [1.3, 1.58, 36.91], [2.97, 8.12, 36.87], [1.29, 8.13, 34.7], [2.97, 1.58, 34.71], [1.32, 1.5, 32.57], [3.06, 8.13, 32.57], [1.3, 8.04, 30.28], [2.81, 1.66, 30.41], [1.13, 1.61, 28.15], [2.93, 8.22, 28.43]], "largest_force_eV_per_A": 0.075}, "notes_on_the_results": {"warnings": ["The slab of SrAu₂O₄ carries a field, by which its levels are put 0.55 eV lower at the interface than in its middle. The values are less sure for that.", "Alone, the slab of SrAu₂O₄ has states deep in its gap, as a face that isn't fully reconstructed does. Its bare levels, the dipole and the work may therefore be far from a real surface's, and so may the line-up where the crystals hardly bond.", "The joined cell has rearranged, moving an atom of O in SrAu₂O₄ by 2.9 Å, and another search could end elsewhere.", "The crystals have begun to react or mix, and the values include that. These atoms have lost at least half of their shortest bonds to their own crystal, and are bonded to the other: 2 Au of SrAu₂O₄ (from O to Ru), 2 O of SrAu₂O₄ (from Au to Nb) and 1 Au of SrAu₂O₄ (from O to Nb).", "Alone, the slab of SrAu₂O₄ has rearranged, moving an atom of O by 1.2 Å. Its bare levels are that slab's, and the work is measured against it."]}, "run_times": ["structure search with the learned potential PET-MAD and D3 (132 atoms): 370 s on 16 vCPUs (AMD EPYC).", "r²SCAN+rVV10 potentials and edges of a bulk crystal in our DFT code (14 atoms): 7 s on 16 vCPUs (AMD EPYC).", "HSE06 band edges of a bulk crystal in our DFT code (14 atoms): 14 s on 16 vCPUs (AMD EPYC).", "r²SCAN+rVV10 relaxation of a slab in our DFT code, 3 runs (48 to 132 atoms): 175 to 1,794 s each on 16 vCPUs (AMD EPYC, Intel Xeon).", "r²SCAN+rVV10 single point of a slab in our DFT code, 3 runs (48 to 132 atoms): 52 to 426 s each on 16 vCPUs (AMD EPYC, Intel Xeon)."]}